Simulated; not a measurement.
{"formula": "NaGd(SO4)2", "space_group": "P2_1/m", "property": "magnetic ordering temperature, exchange couplings and magnons", "method": {"name": "r²SCAN fit to collinear orders' energies, with a classical Monte Carlo", "program": "The DFT code and UppASD 6.0.2", "known_error": "Our tests had too few crystals with such spins to give its error."}, "notes": ["These values belong to the calculated collinear order, which may well not be the real one, and another order would have others.", "The couplings are from the energies of collinear orders, with the relaxed crystal held. 16 runs were made, in cells of up to 48 atoms. The k-meshes have 16 to 30 points.", "The model leaves out anisotropy, which can hold a collinear order against a small gain.", "The Curie–Weiss temperature is much rougher than an ordering temperature, and can have the wrong sign where couplings compete.", "A coupling's neighbours are the number of such pairs that an atom of its first site has, on average.", "With the same couplings, quantum spins S would have mean-field and Curie–Weiss temperatures (S + 1)/S times as large as these classical ones.", "The model leaves out the spins' dipolar energy, which matters where they order at a few kelvin.", "The remaining notes are on the crystal's structure and ground state.", "The gap in r²SCAN is typically 20 to 30% too narrow, by our tests.", "r²SCAN can choose the wrong magnetic order, or give one to a crystal that really has none."], "caution": "Some of these results are doubtful; see the notes after them.", "values": {"curie_temperature_K": null, "mean_field_temperature_K": null, "curie_weiss_temperature_K": -0.53, "model_keeps_the_order": false, "magnon_bandwidth_meV": null, "mean_spins_with_what_they_induce_μB": {"Gd": 7.0}, "chief_couplings": [{"pair": "Gd–Gd", "distance_Å": 4.71, "neighbours": 2, "J_meV": -0.02}, {"pair": "Gd–Gd", "distance_Å": 5.25, "neighbours": 2, "J_meV": 0.0}, {"pair": "Gd–Gd", "distance_Å": 5.66, "neighbours": 2, "J_meV": -0.03}, {"pair": "Gd–Gd", "distance_Å": 6.97, "neighbours": 2, "J_meV": -0.01}, {"pair": "Gd–Gd", "distance_Å": 6.97, "neighbours": 2, "J_meV": 0.0}, {"pair": "Gd–Gd", "distance_Å": 8.02, "neighbours": 2, "J_meV": 0.0}]}, "structure": {"cell": {"a": 4.707, "b": 6.968, "c": 9.531, "beta": 97.14}, "sites": [["Na", "2e", 0.1418, 0.25, 0.343], ["Gd", "2e", 0.1536, 0.25, 0.8174], ["S", "2e", 0.6419, 0.25, 0.0725], ["S", "2e", 0.6677, 0.25, 0.5824], ["O", "2e", 0.3276, 0.25, 0.0696], ["O", "2e", 0.3645, 0.25, 0.6115], ["O", "2e", 0.6762, 0.25, 0.431], ["O", "2e", 0.6957, 0.25, 0.9204], ["O", "4f", 0.1814, 0.5814, 0.3458], ["O", "4f", 0.2286, 0.579, 0.8556]], "relaxed_in": "r²SCAN", "starting_structure": "a guess, made by putting other elements into another crystal's structure, and relaxing or resizing it with learned potentials"}, "ground_state": {"method": "r²SCAN", "program": "dft", "energy_above_hull_meV_per_atom": 0, "magnetic_order": "ferromagnetic", "kind_of_order_is_decided_in_this_method": false}, "notes_on_the_results": {"notes": ["They are fitted to E = −Σ J e·e over pairs of unit vectors, so a positive J favours parallel spins. There are 7 couplings, out to 8.4 Å, which take in those of longer bonds. Of the couplings, 1 is too small to tell from none, and taken as none. The fit has no separate term for one bond within that reach, at 8.21 Å, so its coupling is either missing or taken in by others. The fit misses the energies by 0.00 meV per spin, where those energies span 0.11 meV per spin. One of the orders lies 0.11 meV per spin below the calculated order.", "All of one atom's couplings add up to: Gd −0.14 meV.", "Cooled in UppASD, the model ends in a spiral or canted state, 0.11 meV per spin below this order. In that state the Gd–Gd pairs at 4.71 Å that are parallel in this order have a mean cosine of −1.00, and the Gd–Gd pairs at 5.66 Å that are parallel in this order have a mean cosine of −0.66.", "In a classical Monte Carlo (UppASD) the cooled state orders at 0.12 K, against 0.35 K in mean field. Since that state isn't the collinear order that was calculated, neither of its temperatures is given as a value. In one direction its order has next to no stiffness, since its layers or chains are hardly coupled or since couplings cancel, and a lone layer or chain of such spins never quite orders. So the Monte Carlo's figure is only an estimate: the temperature at which the order spreads across the finite sample that was simulated, or across one of its layers. Whether and where the real crystal orders would depend on its anisotropy and on quantum fluctuations, which are left out.", "The remaining notes are on the crystal's structure and ground state.", "The magnetic order is undecided, since the lowest states are too close to rank with confidence."]}, "run_times": {"this_property": ["r²SCAN single point, 2 runs (24 atoms, 30 k-points, spin-polarised): 26 to 35 s each on 4 vCPUs (Intel Xeon).", "r²SCAN single point, 14 runs (48 atoms, spin-polarised): from 13 s (16 k-points) to 63 s (18 k-points) on 16 vCPUs (Intel Xeon), summing to 5.3 min.", "UppASD, classical Heisenberg Monte Carlo temperature scan with the model's ground state (2 spins and 12 couplings per cell, supercells of some thousands of spins): 40 s on 16 vCPUs (AMD EPYC).", "Together these used 99 vCPU-minutes."]}}